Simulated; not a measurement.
{"property": "ideal biaxial strength", "host": "PtAl2", "host_structure": "fluorite-type", "load": "biaxial tension in (1 1 1)", "series": ["Ideal strengths of fluorite-type PtAl2", "The ideal strength of fluorite-type crystals in biaxial tension in (1 1 1)"], "definition": "The crystal is stretched equally along x and y, in (1 1 1), as in a strained film. It is free along the normal, and its atoms relax. The stress is the mean of xx and yy. The x axis is along [1 -1 0]. The ideal strength is the first peak of the true stress against the engineering strain, along a path that keeps the cell's periodicity and the symmetry that the load leaves. It is an upper bound for a crystal with no defects, and real ones usually fail far below it.", "method": "r²SCAN, PBEsol and RPBE each relaxed the crystal and followed its own path, in VASP 6.6.1 (a patched build), in a cell of 3 atoms with 2,744 k-points and Methfessel–Paxton smearing of 0.2 eV. All values are from plane waves to 600 eV and the PAW datasets Pt_sv_GW and Al. Stresses were corrected for the basis's Pulay stress. An optimiser of ours relaxed whatever the load's symmetry leaves free, until what was left should change the stress by about 1% or 0.02 GPa, though a point, even the peak, can be some 6% high where the crystal is about to give way. The highest point was then nudged, within that symmetry, and relaxed again more tightly. A fall of under 2% or 0.12 GPa isn't counted as a peak. The peak is the highest calculated point, so its strain can be off by half a step, and its stress can be about 2% low. The runs had no spin, and at the highest stress a start from parallel moments found no lower state. r²SCAN's path was tested near its highest stress, and further back if it was unstable there. The test took the phonons by finite displacements (Phonopy), at the 8 wavevectors of a supercell of 24 atoms with 216 k-points, and long waves in every direction from the elastic constants under that stress. It misses instabilities at other wavevectors, and any that has healed by that strain. Wavevectors are in the conventional cell's reciprocal vectors. A long wave's stiffness isn't given where a phonon at Γ is imaginary. There is no spin–orbit coupling, zero-point motion or temperature.", "known_errors": "Values of this sort haven't been checked against measurements. In a sample of cases, a finer k-mesh with less smearing moved most peaks by under 1%, but several metals' by up to 7%. Where a curve pauses, the mesh can also decide whether that pause counts as the first peak, and so change the value severalfold. Single points in a second code, our DFT code, on the same structures gave most peak stresses within 2%, and all over 1 GPa within 6%. A metal's first slope is less certain than its peak. ", "peak_stress_GPa": {"r2SCAN": 24.5, "PBEsol": 23.1, "RPBE": 20.1}, "agreement": "The methods span 4.4 GPa, or 19% of their mean size.", "strain_at_the_peak_percent": {"r2SCAN": 20.0, "PBEsol": 18.0, "RPBE": 18.0}, "how_the_path_ends": {"r2SCAN, PBEsol and RPBE": "The stress passes through a smooth peak."}, "earlier_instability": "In r²SCAN the path becomes unstable at about 7.1% strain and 13.5 GPa, which is 55% of its highest stress, by a soft phonon at q = (0.5, 0.5, 0.5). Beyond that the crystal would leave this path. It may fail there, or turn into a less symmetric form that carries more, which wasn't followed.", "peak_stress_over_modulus_under_this_load_r2SCAN": 0.119, "unstrained_crystal": {"space_group": "Fm-3m (225)", "conventional_cell_to_which_the_indices_refer": {"r2SCAN": {"a_ang": 5.899}, "PBEsol": {"a_ang": 5.896}, "RPBE": {"a_ang": 5.977}}, "modulus_under_this_load_from_the_elastic_constants_r2SCAN_GPa": 205, "the_same_from_a_parabola_through_the_path's_first_three_points_r2SCAN_GPa": 205, "structure_r2SCAN": {"cell_ang": [[-2.086, -1.204, 3.406], [2.086, -1.204, 3.406], [0.0, 2.408, 3.406]], "atoms_ang": ["Pt 0.000 0.000 0.000", "Al 0.000 0.000 2.554", "Al 0.000 0.000 7.663"]}}, "path_r2SCAN": {"columns": ["strain_percent", "stress_GPa", "energy_meV_per_atom", "volume_change_percent", "strain_along_z_percent", "the_Al–Al_bond_that_stretches_most_ang"], "rows": ["0.0 | 0.0 | 0.0 | 0.0 | 0.0 | 2.949", "0.8 | 1.62 | 1.4 | 0.8 | -0.8 | 2.976", "2.0 | 3.96 | 8.6 | 1.9 | -2.0 | 3.017", "4.0 | 8.01 | 34.4 | 4.1 | -3.7 | 3.083", "6.0 | 11.7 | 76.8 | 6.4 | -5.3 | 3.146", "8.0 | 15.1 | 134.7 | 8.9 | -6.7 | 3.209", "10.0 | 18.1 | 206.7 | 11.4 | -7.9 | 3.266", "12.0 | 20.5 | 290.6 | 14.2 | -9.0 | 3.32", "14.0 | 22.4 | 384.4 | 17.0 | -10.0 | 3.37", "16.0 | 23.7 | 485.9 | 20.0 | -10.8 | 3.415", "18.0 | 24.4 | 592.6 | 23.0 | -11.7 | 3.458", "20.0 | 24.5 | 702.3 | 26.5 | -12.2 | 3.494", "22.0 | 24.0 | 812.2 | 29.9 | -12.7 | 3.532"]}, "tests_of_stability_r2SCAN": {"columns": ["strain_percent", "lowest_phonon", "stiffness_of_the_softest_long_wave_GPa"], "rows": ["6.0 | 0.66 THz at q = (0.5, 0.5, 0.5) | 7.5", "8.0 | 0.62i THz at q = (0.5, 0.5, 0.5) | 5.7", "10.0 | 1.12i THz at q = (0.5, 0.5, 0.5) | -4.4", "16.0 | 1.95i THz at q = (0.5, 0.5, 0.5) | –"]}, "path_PBEsol_strain_percent_and_stress_GPa": "0.0 -0.01; 0.8 1.56; 2.0 3.77; 4.0 7.59; 6.0 11.1; 8.0 14.3; 10.0 17.1; 12.0 19.4; 14.0 21.2; 16.0 22.4; 18.0 23.1; 20.0 23.0; 22.0 17.3", "path_RPBE_strain_percent_and_stress_GPa": "0.0 0.01; 0.8 1.44; 2.0 3.46; 4.0 6.89; 6.0 10.1; 8.0 13.0; 10.0 15.5; 12.0 17.4; 14.0 18.9; 16.0 19.8; 18.0 20.1; 20.0 19.8; 22.0 14.4", "at_the_highest_stress_r2SCAN": {"space_group": "R-3m (166)", "stresses_xx_yy_zz_yz_xz_xy_GPa_tension_positive": [24.5, 24.5, 0.0, 0.0, 0.0, 0.0], "bonds_in_the_cell_with_their_lengths_unstrained_and_here_ang": ["3 Al–Al: 2.95 to 3.49", "6 Pt–Al: 2.55 to 2.94", "3 Al–Al: 2.95 to 3.07", "2 Pt–Al: 2.55 to 2.48"], "structure": {"cell_ang": [[-2.503, -1.445, 2.992], [2.503, -1.445, 2.992], [0.0, 2.89, 2.992]], "atoms_ang": ["Pt 0.000 0.000 0.000", "Al 0.000 0.000 2.478", "Al 0.000 0.000 6.497"]}}, "run_times": ["r²SCAN relaxation of the crystal, in VASP (3 atoms): 270 s on 16 vCPUs (AMD EPYC).", "r²SCAN relaxations along the path, in VASP, 2 runs (3 atoms): 277 to 1,220 s each on 16 vCPUs (AMD EPYC).", "r²SCAN single point at the peak, and a trial of moments, in VASP (3 atoms): 242 s on 16 vCPUs (Intel Xeon).", "r²SCAN phonons and stiffness of the unstrained crystal, in VASP (24 atoms): 1,418 s on 32 vCPUs (AMD EPYC).", "r²SCAN phonons and stiffness of the strained crystal, in VASP, 4 runs (24 atoms): 2,379 to 3,895 s each on 32 vCPUs (AMD EPYC, Intel Xeon).", "PBEsol relaxation of the crystal, in VASP (3 atoms): 20 s on 16 vCPUs (Intel Xeon).", "PBEsol relaxations along the path, in VASP (3 atoms): 580 s on 16 vCPUs (Intel Xeon).", "RPBE relaxation of the crystal, in VASP (3 atoms): 33 s on 16 vCPUs (AMD EPYC).", "RPBE relaxations along the path, in VASP (3 atoms): 619 s on 16 vCPUs (AMD EPYC)."]}